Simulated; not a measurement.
{"film": "amorphous InGaZnO₄ (cooled at 270 K/ps)", "defect": "one Cl in place of an O", "series": "Cl atoms in place of O in amorphous InGaZnO₄ (cooled at 270 K/ps), from site to site", "method": "Plane-wave PAW DFT in our DFT code, at the one k-point (¼, ¼, ¼) and at the film's own fixed lattice. r²SCAN found the structures, with the middle of a smooth cutoff at 330 eV in the searches and then at 540 eV. HSE06, DD-PBE0 and HISS are single points at those structures, at 510 eV. DD-PBE0 has 1/ε∞ = 0.279 of exact exchange, by the film's calculated ε∞, and HISS is a double range-separated hybrid. An even number of electrons was relaxed without spin, and then tested for a lower magnetic state in r²SCAN, but not in the hybrids. \"HSE06, relaxed\" is no single point, but has each structure converged again in HSE06. At each charge DFT relaxed starting structures about the site. Where a first round of those gave a form of the wanted sort, with an even number of electrons, a learned potential proposed more. The lowest form of that sort was taken, which needn't be the lowest in the cell. Where hops were searched, it then settled, step by step, into any lower minimum that it reaches with its charge kept, either over less than 0.2 eV or, if that minimum is no hop away, by a way no higher than its lowest hop. The film wasn't annealed about it. At +1 it's the ion Cl⁻ at the chosen O's site, or within 2.5 Å of it. At −1, r²SCAN searched for a form that traps two further electrons on metals, of which one lies within 4.2 Å of that site or of the ion. Where there is none, or the level (+1/−1) lies over the conduction edge, it's a shallow donor as far as this search shows, and any such trap is at most metastable. Its starts had the ion at or beside its site, so that form and level are for an ion that has had no time to diffuse away. Parting into a neutral vacancy and a distant ion is often lower, and is estimated apart, where both were calculated. That adds the vacancy's formation energy to that of the added ion that is its cell's lowest in r²SCAN, with no interaction or barrier. Charge 0 wasn't searched, since all three traps of one electron that we tested gave it to the band in a larger cell. A hop moves the defect by over 1.5 Å, or changes which anions are bonded to each other. It keeps its charge all the way, and in r²SCAN has a barrier back of at least 0.15 eV. Ways on which the charge leaves for a band weren't aimed at, and don't count. A move of under 2.5 Å counts only if the ion both loses a metal and gains one. Changing places with an O was hardly searched. A hop may only cross the void that it's in, and leaving that can take several times as much, so the lowest doesn't show how mobile it is. Its hops were aimed at places between the film's atoms. Most leave its own site vacant, though an O may move in. Those by way of a second vacancy, which may be far lower, weren't searched. A hop's barrier is r²SCAN's highest saddle over the start, with no zero-point energy or correction for images. Where it has several, those within 0.1 eV of that one were tested too, and some lower ones, as where its prefactor is large. Its rate adds the waiting time over any of them that lengthens the wait by a quarter or more in some method. An untested one may still be the slowest. A rate is along that one way, and counts no time in any minimum but the start. A hop's end may fall further. A single hop may be undone, so these aren't the activation energies of diffusion. Climbing-image nudged elastic bands (NEBs) ran towards the likeliest neighbouring minima. A saddle was sought at each hump, and any that converged was relaxed down both sides, until saddles, or NEBs with no hump, joined the two ends, or a few rounds had run. The lowest hops found are given, with each sort of end in turn. Rates are from harmonic transition-state theory with quantum modes and no thermal expansion, times Skodje and Truhlar's tunnelling factor for a parabolic barrier. A prefactor is one saddle's rate divided by exp(−barrier/kT), so it includes the zero-point energy, which the barrier leaves out. Every method's rate has r²SCAN's prefactor, in which any other mode within 15 cm⁻¹ of zero counts as 15. The modes are the whole cell's, at the lower cutoff. Structures and charges are r²SCAN's. A way that was still unjoined after a few rounds of NEBs was dropped, unless those put it under every joined hop, in which case more were run. In, Ga and Zn count as bonded to O, F or N within 2.65, 2.35 and 2.5 Å, and to Cl within 0.35 more. Two anions are bonded within 2.1 Å, or 2.3 with Cl. A metal's count of O leaves out an added O₂. Its bond to O is broken or made if it passes that length by 0.15 Å on both sides.", "film's_making": "The film is modelled by 8 cubic, periodic and stoichiometric cells of 168 atoms, with no surface and no hydrogen of their own. A learned potential cooled each from a melt, at 270 K/ps from 1,900 to 700 K, at no pressure. r²SCAN relaxed the cells to zero pressure, though a cube keeps a shear stress of about 1 GPa, and aged them: it put a vacancy (neutral, and +2) or a proton at each O, or a hydride beside each metal atom, relaxed, undid that and relaxed again, and kept any form that was over 0.04 eV lower with no O–O or metal–metal bond. A wider search can still find lower ones. A sputtered or ALD film isn't made so, and its structure may differ.", "known_errors": "At 14 sites of seven such defects in two compositions, r²SCAN's search was repeated with about twice the starts and paths. Two, of F and Cl in an O's place, found lower starts and hadn't ended. Of the others' 14 lowest barriers, eight stayed within 0.05 eV, and six fell, by 3 to 23%, so a lower hop is often missed. Converged again in cells four times as large, in r²SCAN at the lower cutoff, 13 barriers moved by 0.06 eV (root mean square; 4% of their mean), and one of them by about 20%. Another, which moves 26 atoms, didn't converge there. At the same structures, 94 r²SCAN barriers, none of them O₂'s, differed in VASP by 0.05 eV (root mean square; 4% of their mean), and the oxide ion's by 9%. Against the RPA at the same structures, 131 barriers of F, Cl, N₂ and the oxide ion differed by 8% in r²SCAN, 4% in HSE06, 5% in DD-PBE0 and 14% in HISS (root mean squares, over their mean of 1.3 eV). These defects' prefactors weren't tested, and nor was the harmonic approximation.", "lab_check": "We know of no measured barrier or rate that is surely this defect's, so these values are unchecked.", "cell": {"atoms": "In24 Ga24 Zn24 O96", "side_Å": 12.9, "film's_density_g/cm³": 5.75}, "site": "cell 7, site 73 (In2Ga2), an O that was chosen at random, apart from its cell's others", "charges": [{"charge": "+1", "start": {"it_is": "a chloride ion", "its_anions": [{"atom": "Cl", "its_metals_(and_how_many_O_each_has)": "Ga at 2.47 Å (4 O), In at 2.50 Å (5 O), In at 2.81 Å (4 O)", "Bader_charge_e": -0.68}]}, "search": "18 relaxations at neighbouring places, 13 NEBs and 14 saddles, some of which may be the same", "hops": [{"hop": "Cl shifts within its site", "its_move_Å": 1.76, "its_metals": {"kept": "InGa", "lost": "In", "gained": "In"}, "from_its_site_at_the_start_and_the_end_Å": [1.2, 0.8], "an_O_ends_within_1_Å_of_where_it_was": false, "saddles_on_the_way": 2, "film's_change": {"furthest_move": "Cl by 1.76 Å", "move_over_0.5_Å": "1 Cl, 8 O, 1 Ga, 1 Zn and 4 In", "bonds_broken": "3 In–O, 1 Ga–O and 6 Zn–O", "bonds_made": "5 In–O, 2 Ga–O and 1 Zn–O"}, "saddle": {"its_unstable_mode_moves_most": "Cl", "its_anions": [{"atom": "Cl", "its_metals_(and_how_many_O_each_has)": "Ga at 2.25 Å (4 O), In at 2.48 Å (4 O), Ga at 2.63 Å (4 O), In at 2.82 Å (5 O)", "Bader_charge_e": -0.63}], "atoms_within_3.5_Å_of_the_moving_Cl_xyz": "Cl 0.00 0.00 0.00; Ga 1.36 1.72 -0.51; In -1.38 -1.26 1.64; O 1.21 0.55 -2.25; Ga 0.60 -1.29 -2.21; O -2.65 -0.85 0.06; O -0.56 -2.41 -1.35; In -1.97 1.72 -1.03; O 1.03 2.24 1.42; O 0.66 -2.34 1.60; O -0.02 2.81 -1.05; O -1.39 0.29 2.89; O 3.15 -0.66 0.57; In 0.48 1.12 3.04", "imaginary_wavenumber_cm⁻¹": 59}, "end": {"it_is": "a chloride ion", "its_anions": [{"atom": "Cl", "its_metals_(and_how_many_O_each_has)": "In at 2.49 Å (4 O), Ga at 2.52 Å (4 O), In at 2.53 Å (5 O)", "Bader_charge_e": -0.64}]}, "end_over_the_start_eV": {"r²SCAN": 0.74, "HSE06": 0.72, "DD-PBE0": 0.69, "HISS": 0.56, "HSE06, relaxed": 0.72}, "barrier_eV": {"r²SCAN": 0.95, "HSE06": 0.97, "DD-PBE0": 0.97, "HISS": 0.96, "HSE06, relaxed": 0.97}, "barrier's_range_across_methods": {"eV": 0.02, "percent_of_their_mean": 2}, "zero-point_change_eV": 0.03, "rates": {"100 °C": {"prefactor_THz": 0.83, "log10_of_the_rate_per_second": {"r²SCAN": -0.9, "HSE06": -1.2, "DD-PBE0": -1.1, "HISS": -1.1, "HSE06, relaxed": -1.1}, "range_in_decades": 0.3}, "250 °C": {"prefactor_THz": 0.96, "log10_of_the_rate_per_second": {"r²SCAN": 2.9, "HSE06": 2.7, "DD-PBE0": 2.7, "HISS": 2.7, "HSE06, relaxed": 2.7}, "range_in_decades": 0.2}, "400 °C": {"prefactor_THz": 1.0, "log10_of_the_rate_per_second": {"r²SCAN": 4.9, "HSE06": 4.8, "DD-PBE0": 4.8, "HISS": 4.8, "HSE06, relaxed": 4.8}, "range_in_decades": 0.2}}, "notes": ["Much of the cell rearranges on the way, so its barrier and prefactor may depend strongly on the cell's size."]}], "barriers_of_the_other_hops_that_were_found,_in_r²SCAN_at_the_lower_cutoff_eV": [1.87, 2.19, 3.13, 3.32], "notes": ["r²SCAN's search also met a minimum 1.30 eV under the start, with the defect 2.5 Å away and 7 of the atoms moved by over 0.5 Å."]}], "note_on_the_runs": "A run of rough relaxations has up to four, with the time of all and the steps of the longest.", "run_times": ["rough r²SCAN relaxations of a search, in our DFT code, 5 runs (168 atoms): 547 to 1,285 s each on 4 vCPUs (AMD EPYC, Intel Xeon).", "rough r²SCAN bands, with their saddles and descents, in our DFT code, 13 runs (168 atoms): 473 to 6,942 s each on 4 vCPUs (AMD EPYC, Intel Xeon).", "r²SCAN saddle search and single point, in our DFT code (168 atoms): 288 s on 8 vCPUs (AMD EPYC).", "single points in HSE06, DD-PBE0, HISS, with the search for lower states, in our DFT code, 2 runs (168 atoms): 43 to 59 s each on one H100.", "HSE06 saddle search and single point, in our DFT code (168 atoms): 32 s on one H100.", "r²SCAN relaxation and single point, in our DFT code (168 atoms): 392 s on 8 vCPUs (Intel Xeon).", "HSE06 relaxation and single point, in our DFT code (168 atoms): 37 s on one H100.", "the whole cell's rough r²SCAN force constants, by finite differences, in our DFT code, 2 runs (168 atoms): 186 to 195 s each on one H100."]}